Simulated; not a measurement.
{"formula": "Mn3CuAl4", "space_group": "P4/mmm", "property": "Bader charges", "method": {"name": "r²SCAN, with Bader's analysis of the density", "program": "our DFT code", "known_error": "In our tests on over 100 crystals, our DFT code's and VASP's mean charges of an element differed by 0.01 e in the median, and by about 0.3 e at most, in perchlorates, where our DFT code's match a calculation with all the electrons."}, "notes": ["Sites are numbered by element in the order of the structure's list, and are given only where an element's atoms differ by 0.05 e or more.", "A Bader charge is not an oxidation state: in a salt it's usually smaller, and in an alloy it also counts how the atoms share the space.", "Our own script averages the atoms' charges, and gives any maximum of the density on a bond between two like atoms of a non-metal or metalloid to those atoms.", "Electrons between the atoms, as in an electride, count as an atom's unless the density has a maximum there.", "The remaining notes are on the crystal's structure and ground state.", "r²SCAN can give a metal moments that are too large, or that the real one lacks, and can choose the wrong order.", "r²SCAN's large moments on Mn made several metals' volumes over 5% too large in our tests."], "structure": {"cell": {"a": 2.794, "c": 13.933}, "sites": [["Mn", "1a", 0, 0, 0], ["Mn", "2g", 0, 0, 0.2555], ["Cu", "1b", 0, 0, 0.5], ["Al", "2h", 0.5, 0.5, 0.1275], ["Al", "2h", 0.5, 0.5, 0.3813]], "relaxed_in": "r²SCAN", "starting_structure": "a guess, made by putting other elements into another crystal's structure, and relaxing or resizing it with learned potentials"}, "values": {"mean_charges_e": {"Mn": -0.52, "Cu": -1.36, "Al": 0.73}, "charges_of_unlike_sites_e": {"Al1": 0.54, "Al2": 0.92}, "mean_basin_volumes_Å3": {"Mn": 15.7, "Cu": 17.5, "Al": 11.1}}, "ground_state": {"method": "r²SCAN", "program": "our DFT code", "energy_above_hull_meV_per_atom": 1, "magnetic_order": "antiferromagnetic"}, "run_times": {"this_property": ["Our DFT code, r²SCAN single point with Bader charges (16 atoms, 400 k-points, spin-polarised): 31 s on 16 vCPUs (AMD EPYC)."]}}